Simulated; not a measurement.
{"formula": "RaNiH6", "space_group": "R-3m", "property": "effective masses", "method": {"name": "r²SCAN without spin–orbit coupling or phonons, as the bare bands' conductivity masses, averaged over each edge's carriers at 300 K", "program": "The DFT code and BoltzTraP2 26.3.1", "known_error": "We have no test on the edges of a gap that may lie between d levels, whose masses depend strongly on the functional."}, "notes": ["A carrier's mass is the harmonic mean over directions.", "The distance to the next band is the least at one k-point, among the states within 0.1 eV of the edge.", "Spin–orbit coupling on its heavy atoms can change the masses markedly.", "Coordinates of k are in the reciprocal axes of the conventional cell.", "The remaining notes are on the crystal's structure and ground state.", "Nearly all the compounds of Ra from which the hull is built are copies of like elements' compounds, so a missing competing phase is likelier than usual.", "The gap in r²SCAN is typically 20 to 30% too narrow, by our tests."], "values": {"electron_mass_mₑ": 0.51, "electron_masses_by_direction_mₑ": {"in the ab plane": 0.52, "along c": 0.51}, "electron_density_of_states_mass_mₑ": 1.3, "effective_density_of_conduction_states_at_300_K_per_cm3": 3.9e+19, "conduction_bottom_at": "zone-boundary point k = (0, 0.5, 1)", "distance_to_the_next_conduction_band_eV": 3.01, "hole_mass_mₑ": 1.3, "hole_masses_by_direction_mₑ": {"in the ab plane": 2.3, "along c": 0.66}, "hole_density_of_states_mass_mₑ": 1.5, "effective_density_of_valence_states_at_300_K_per_cm3": 4.6e+19, "valence_top_at": "Γ", "distance_to_the_next_valence_band_eV": 0.2}, "structure": {"cell": {"a": 5.12, "c": 12.548}, "sites": [["Ra", "3a", 0, 0, 0], ["Ni", "3b", 0, 0, 0.5], ["H", "18h", 0.1392, 0.8608, 0.4337]], "relaxed_in": "r²SCAN", "starting_structure": "a guess, made by putting other elements into another crystal's structure, with its cell estimated from like compounds, by learned potentials and a fit to DFT's volumes"}, "ground_state": {"method": "r²SCAN", "program": "dft", "energy_above_hull_meV_per_atom": 0, "magnetic_order": "none"}, "run_times": {"this_property": ["r²SCAN single point with band energies, 4 runs (8 atoms, 98 k-points): from 5 s (bands at 65 k-points) to 17 s (bands at 255 k-points) on 4 vCPUs, summing to 39 s.", "r²SCAN single point with band energies, 2 runs (8 atoms, 98 k-points, bands at 320 k-points): 3 to 5 s each on 16 vCPUs.", "BoltzTraP2, band interpolation and Boltzmann transport (8 atoms, 4 bands, 694 irreducible k-points): 33 s on 4 vCPUs (AMD EPYC).", "Together these used 6.9 vCPU-minutes."]}}